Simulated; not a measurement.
{"subject": "Diffusion of Pt along the coincidence interface of Ru(0001) with Ti-terminated TiN(111)", "series": ["Solutes and the host's own atoms diffusing along the coincidence interface of Ru(0001) with Ti-terminated TiN(111), in which the moving element changes", "Diffusion of Pt along interfaces of Ru (hcp), in which the liner or cap changes"], "method": "Plane-wave PAW r²SCAN, at a cutoff of 570 eV, with no spin–orbit coupling, zero-point energy, tunnelling or entropy. The periodic cell has 187 sites and one defect, 10.8 Å from its images. Its size is fixed, as are the atoms at its second interface, 12.9 Å away through the Ru and 9.5 Å on the other side. The perfect crystal's cell has 96 sites, and meshes that are about as dense. A learned potential proposed the defect's forms and the hops between them, some of several atoms at once, from 4.5 Å into the Ru, where heights are negative, to 1.0 Å beyond the interface. The guest wasn't tried on the sites of the TiN or inside that, where it may lie lower. An optimiser of ours then relaxed on r²SCAN's forces the forms that might be lowest, and the forms and saddles of the lowest routes, aiming at 0.03 eV/Å, on 4 k-points and with a Gaussian smearing of 0.25 eV. Those runs had no spin. It passed by those of the host's hops that the potential, corrected by the case's DFT results, put about 0.3 eV or more under their route's top. Hops in which atoms pass from site to site in a ring round the cell were left out. Each relaxed hop was traced from end to end, in steps that move no atom by more than about 1 Å, so a short one may have no points but its ends and its top. No frequencies were calculated. Each energy is a single point on 25 k-points, with a search for lower electronic states, extrapolated from a smearing of 0.15 eV. There the program solves a few k-points and interpolates to the rest, and the search's trials take a coarser mesh. The other methods are such single points on r²SCAN's deciding structures, on 25 k-points, scaled to their own volume of Ru: PBEsol (480 eV, lengths × 0.9954) and RPBE (480 eV, lengths × 1.0116). Lengths, charges and moments are r²SCAN's. A route is a chain of hops that carries Pt on without end, at least partly along the named direction, and its migration barrier is its highest point over that defect's lowest form. A guest and its vacancy or extra atom travel together, within about half the cell's width, so routes on which they part are left out. Each activation energy counts from the lowest state in its own cell, so where the interface binds the mover it can have a higher one than the crystal and still carry more. An activation energy adds the cost of forming that defect from the lowest state of Pt in the same cell, with the host's atoms taken from or given to the perfect crystal.", "known_errors": "In random cases without a gap, a second search, twice as hard and on another potential, changed the easiest direction's value by 0.03 eV on average (2% of the mean value), and by over 0.1 eV in 4 of 32, and the other direction's by 0.02 eV on average (1% of the mean value), and by over 0.1 eV in 3 of 32. In tests, mostly of metals' grain boundaries, a new search in a cell of about twice the area changed the easiest direction's value by 0.15 eV on average (8% of the mean value), and by over 0.1 eV in 7 of 12, and the other direction's by 0.13 eV on average (6% of the mean value), and by over 0.1 eV in 3 of 11. One ordered boundary or interface at 0 K isn't a real one, which is more disordered and has many routes.", "lab_check": "This sort missed its lab check, of activation energies along wires' interfaces. Differences between liners or caps were off by 0.39 eV, or 128% of their measured size. Real liners and caps are often amorphous, and ours are crystals.", "clean_interface": {"method": "r²SCAN", "surface_cells_of_wire_and_partner": [16, 13], "angle_between_their_shortest_lattice_vectors_deg": 13.9, "wire_strain_percent": 0, "partner_principal_strains_percent": [0.3, 0.3], "wire_thickness_A": 12.9, "partner_thickness_A": 9.5, "wire_atoms_in_a_full_layer": 16, "wire_atoms_added_at_the_interface": 0, "wires_outer_layers": [{"atoms": 16, "spacing_from_the_partners_first_layer_A": 2.24}], "pairs_across_the_interface": {"Ru-N": {"shortest_A": 3.45}, "Ru-Ti": {"shortest_A": 2.41, "within_3.67_A": {"pairs_per_nm2": 53.3, "mean_A": 2.99}}}, "work_of_separation_J_m2": 5.19, "work_of_parting_one_layer_within_the_wire_J_m2": 4.95, "found_by": "learned potentials' searches over translations and the number of the wire's atoms, with the lowest forms relaxed in r²SCAN. The orientation and termination were chosen, and the interface was kept sharp."}, "in_the_perfect_crystal": [{"defect": "Pt on a site", "searched": {"PET-MAD": {"starts": 5, "forms": 1}, "r²SCAN": {"forms": 1}}, "forms": [{"form": "A", "Pt": {"neighbours_A": {"Ru": [2.67, 2.67, 2.67, 2.67, 2.67, 2.67, 2.72, 2.72, 2.72, 2.72, 2.72, 2.72]}, "next_atom_beyond_those_A": 3.78, "Voronoi_volume_A3": 13.9, "from_the_nearest_Ru_site_A": 0.0, "Bader_charge_e": -0.56}, "over_the_lowest_form_eV": {"r²SCAN": 0.0}}], "lowest_form_over_the_lowest_state_of_Pt_here_eV": {"r²SCAN": 0.0, "PBEsol": 0.0, "RPBE": 0.0}}, {"defect": "Pt in place of Ru, with one Ru vacancy", "searched": {"PET-MAD": {"starts": 40, "forms": 8, "paths": 27}, "r²SCAN": {"forms": 4, "paths": 3, "further_tops_looked_at": 2}}, "forms": [{"form": "A", "Pt": {"neighbours_A": {"Ru": [2.66, 2.66, 2.66, 2.66, 2.68, 2.68, 2.7, 2.7, 2.73, 2.74, 2.78]}, "next_atom_beyond_those_A": 3.74, "Voronoi_volume_A3": 14.9, "from_the_nearest_Ru_site_A": 0.04, "Bader_charge_e": -0.57}, "emptiest_Ru_site_before_it_was_emptied": {"neighbours_A": {"Ru": [2.64, 2.64, 2.64, 2.64, 2.64, 2.64, 2.7, 2.7, 2.7, 2.7, 2.7, 2.7]}, "next_atom_beyond_those_A": 3.78, "Voronoi_volume_A3": 13.5}, "nearest_atom_to_that_site_now_A": 2.61, "Pt_to_that_A": 2.67, "over_the_lowest_form_eV": {"r²SCAN": 0.0}}, {"form": "B", "Pt": {"neighbours_A": {"Ru": [2.67, 2.67, 2.67, 2.67, 2.67, 2.67, 2.72, 2.72, 2.72, 2.72, 2.73, 2.73]}, "next_atom_beyond_those_A": 3.77, "Voronoi_volume_A3": 13.9, "from_the_nearest_Ru_site_A": 0.0, "Bader_charge_e": -0.56}, "emptiest_Ru_site_before_it_was_emptied": {"neighbours_A": {"Ru": [2.64, 2.64, 2.64, 2.64, 2.64, 2.64, 2.7, 2.7, 2.7, 2.7, 2.7, 2.7]}, "next_atom_beyond_those_A": 3.78, "Voronoi_volume_A3": 13.5}, "nearest_atom_to_that_site_now_A": 2.61, "Pt_to_that_A": 4.69, "over_the_lowest_form_eV": {"r²SCAN": 0.26}}], "lowest_form_over_the_lowest_state_of_Pt_here_eV": {"r²SCAN": 2.6, "PBEsol": 2.83, "RPBE": 2.45}, "main_hops": [{"hop": 1, "between_forms": ["A", "A"], "atoms_that_move_A": [["Pt", 2.63]], "Pt_at_the_top": {"neighbours_A": {"Ru": [2.44, 2.49, 2.49, 2.58, 2.81, 2.81, 2.82, 2.82]}, "next_atom_beyond_those_A": 3.48, "Voronoi_volume_A3": 17.1, "Bader_charge_e": -0.45}, "top_over_its_two_ends_eV": {"r²SCAN": [2.25, 2.25]}, "top_over_the_lowest_form_eV": {"r²SCAN": 2.25}}, {"hop": 2, "between_forms": ["A", "A"], "atoms_that_move_A": [["Ru", 2.71]], "Ru_at_the_top": {"neighbours_A": {"Ru": [2.36, 2.45, 2.45, 2.79, 2.79, 2.79, 2.79], "Pt": [2.6]}, "next_atom_beyond_those_A": 3.46, "Voronoi_volume_A3": 16.8, "Bader_charge_e": 0.15}, "top_over_its_two_ends_eV": {"r²SCAN": [2.33, 2.33]}, "top_over_the_lowest_form_eV": {"r²SCAN": 2.33}}, {"hop": 3, "between_forms": ["A", "B"], "atoms_that_move_A": [["Ru", 2.67]], "Ru_at_the_top": {"neighbours_A": {"Ru": [2.39, 2.44, 2.44, 2.55, 2.8, 2.8, 2.83, 2.83]}, "next_atom_beyond_those_A": 3.45, "Voronoi_volume_A3": 16.8, "Bader_charge_e": 0.1}, "top_over_its_two_ends_eV": {"r²SCAN": [2.43, 2.17]}, "top_over_the_lowest_form_eV": {"r²SCAN": 2.43}}], "lowest_route_in_any_direction": {"hops_in_a_repeat": 5, "repeat_A": 2.7, "highest_hop": 3, "migration_barrier_eV": {"r²SCAN": 2.43, "PBEsol": 2.51, "RPBE": 2.24}}}, {"defect": "Pt as an interstitial, or on a site beside an interstitial Ru atom", "not_calculated": "The learned potential put this defect's forms, and any routes that it found, over 1 eV above another's."}], "at_the_interface": [{"defect": "Pt on a site", "searched": {"PET-MAD": {"starts": 28, "forms": 12}, "r²SCAN": {"forms": 5}}, "forms": [{"form": "A", "Pt": {"height_A": -0.99, "neighbours_A": {"Ru": [2.67, 2.68, 2.68, 2.74, 2.75, 2.75, 2.75, 2.75, 2.76], "Ti": [2.75, 2.75, 2.75]}, "next_atom_beyond_those_A": 3.32, "Voronoi_volume_A3": 14.4, "from_the_nearest_Ru_site_A": 0.12, "Bader_charge_e": -1.01}, "over_the_lowest_form_eV": {"r²SCAN": 0.0}}, {"form": "B", "Pt": {"height_A": -0.99, "neighbours_A": {"Ti": [2.64, 2.66, 2.95], "Ru": [2.7, 2.72, 2.73, 2.74, 2.75, 2.75, 2.76, 2.78, 2.8]}, "next_atom_beyond_those_A": 3.56, "Voronoi_volume_A3": 14.6, "from_the_nearest_Ru_site_A": 0.09, "Bader_charge_e": -1.07}, "over_the_lowest_form_eV": {"r²SCAN": 0.04}}], "lowest_form_over_the_lowest_state_of_Pt_here_eV": {"r²SCAN": 0.0, "PBEsol": 0.0, "RPBE": 0.0}}, {"defect": "Pt in place of Ru, with one Ru vacancy", "searched": {"PET-MAD": {"starts": 292, "forms": 265, "paths": 434}, "r²SCAN": {"forms": 24, "paths": 12, "further_tops_looked_at": 10}}, "forms": [{"form": "A", "Pt": {"height_A": -1.03, "neighbours_A": {"Ti": [2.5, 2.83], "Ru": [2.68, 2.7, 2.71, 2.72, 2.74, 2.76, 2.8, 2.84]}, "next_atom_beyond_those_A": 3.31, "Voronoi_volume_A3": 15.8, "from_the_nearest_Ru_site_A": 0.12, "Bader_charge_e": -1.07}, "emptiest_Ru_site_before_it_was_emptied": {"height_A": -1.21, "neighbours_A": {"Ti": [2.41], "Ru": [2.59, 2.59, 2.63, 2.67, 2.67, 2.68, 2.68, 2.69, 2.75]}, "next_atom_beyond_those_A": 3.48, "Voronoi_volume_A3": 14.1}, "nearest_atom_to_that_site_now_A": 2.18, "Pt_to_that_A": 2.58, "over_the_lowest_form_eV": {"r²SCAN": 0.0}}, {"form": "B", "Pt": {"height_A": -1.05, "neighbours_A": {"Ti": [2.45, 2.95, 3.03], "Ru": [2.66, 2.66, 2.67, 2.7, 2.76, 2.79, 2.86, 2.86]}, "next_atom_beyond_those_A": 3.62, "Voronoi_volume_A3": 15.5, "from_the_nearest_Ru_site_A": 0.07, "Bader_charge_e": -1.09}, "emptiest_Ru_site_before_it_was_emptied": {"height_A": -1.21, "neighbours_A": {"Ti": [2.41], "Ru": [2.59, 2.59, 2.63, 2.67, 2.67, 2.68, 2.68, 2.69, 2.75]}, "next_atom_beyond_those_A": 3.48, "Voronoi_volume_A3": 14.1}, "nearest_atom_to_that_site_now_A": 2.19, "Pt_to_that_A": 2.68, "over_the_lowest_form_eV": {"r²SCAN": 0.03}}, {"form": "C", "Pt": {"height_A": -1.05, "neighbours_A": {"Ti": [2.44, 3.02, 3.17], "Ru": [2.68, 2.69, 2.69, 2.7, 2.74, 2.77, 2.78, 2.82]}, "next_atom_beyond_those_A": 3.54, "Voronoi_volume_A3": 15.8, "from_the_nearest_Ru_site_A": 0.12, "Bader_charge_e": -1.03}, "emptiest_Ru_site_before_it_was_emptied": {"height_A": -1.21, "neighbours_A": {"Ti": [2.41], "Ru": [2.59, 2.59, 2.63, 2.67, 2.67, 2.68, 2.68, 2.69, 2.75]}, "next_atom_beyond_those_A": 3.48, "Voronoi_volume_A3": 14.1}, "nearest_atom_to_that_site_now_A": 2.19, "Pt_to_that_A": 2.57, "over_the_lowest_form_eV": {"r²SCAN": 0.07}}, {"form": "D", "Pt": {"height_A": -1.01, "neighbours_A": {"Ti": [2.6, 2.7, 2.89], "Ru": [2.68, 2.71, 2.71, 2.72, 2.74, 2.77, 2.8, 2.81]}, "next_atom_beyond_those_A": 3.56, "Voronoi_volume_A3": 15.5, "from_the_nearest_Ru_site_A": 0.09, "Bader_charge_e": -1.13}, "emptiest_Ru_site_before_it_was_emptied": {"height_A": -1.11, "neighbours_A": {"Ti": [2.45, 3.07, 3.12], "Ru": [2.62, 2.66, 2.67, 2.67, 2.69, 2.7, 2.72, 2.74, 2.79]}, "next_atom_beyond_those_A": 3.69, "Voronoi_volume_A3": 14.2}, "nearest_atom_to_that_site_now_A": 2.3, "Pt_to_that_A": 2.75, "over_the_lowest_form_eV": {"r²SCAN": 0.49}}, {"form": "E", "Pt": {"height_A": -1.05, "neighbours_A": {"Ti": [2.43, 3.06, 3.11], "Ru": [2.68, 2.68, 2.69, 2.7, 2.72, 2.74, 2.76, 2.76]}, "next_atom_beyond_those_A": 3.63, "Voronoi_volume_A3": 15.3, "from_the_nearest_Ru_site_A": 0.06, "Bader_charge_e": -1.03}, "emptiest_Ru_site_before_it_was_emptied": {"height_A": -1.1, "neighbours_A": {"Ti": [2.55, 2.86], "Ru": [2.64, 2.65, 2.65, 2.66, 2.67, 2.68, 2.73, 2.73, 2.79]}, "next_atom_beyond_those_A": 3.27, "Voronoi_volume_A3": 14.3}, "nearest_atom_to_that_site_now_A": 2.43, "Pt_to_that_A": 2.78, "over_the_lowest_form_eV": {"r²SCAN": 0.72}}, {"form": "F", "Pt": {"height_A": -1.03, "neighbours_A": {"Ti": [2.45, 3.03, 3.04], "Ru": [2.68, 2.69, 2.7, 2.73, 2.75, 2.76, 2.78, 2.79]}, "next_atom_beyond_those_A": 3.61, "Voronoi_volume_A3": 15.9, "from_the_nearest_Ru_site_A": 0.09, "Bader_charge_e": -1.05}, "emptiest_Ru_site_before_it_was_emptied": {"height_A": -1.08, "neighbours_A": {"Ru": [2.64, 2.65, 2.68, 2.68, 2.7, 2.7, 2.72, 2.74, 2.8], "Ti": [2.68, 2.7, 3.03]}, "next_atom_beyond_those_A": 3.63, "Voronoi_volume_A3": 14.2}, "nearest_atom_to_that_site_now_A": 2.63, "Pt_to_that_A": 2.74, "over_the_lowest_form_eV": {"r²SCAN": 0.99}}], "lowest_form_over_the_lowest_state_of_Pt_here_eV": {"r²SCAN": 1.6, "PBEsol": 1.74, "RPBE": 1.48}, "main_hops": [{"hop": 1, "between_forms": ["F", "D"], "atoms_that_move_A": [["Pt", 2.74]], "Pt_at_the_top": {"height_A": -0.91, "neighbours_A": {"Ti": [2.38, 2.78], "Ru": [2.49, 2.61, 2.61, 2.9, 3.03]}, "next_atom_beyond_those_A": 3.15, "Voronoi_volume_A3": 17.8, "Bader_charge_e": -1.04}, "top_over_its_two_ends_eV": {"r²SCAN": [1.21, 1.7]}, "top_over_the_lowest_form_eV": {"r²SCAN": 2.19}}, {"hop": 2, "between_forms": ["one that isn't listed", "one that isn't listed"], "atoms_that_move_A": [["Ru", 2.56]], "Ru_at_the_top": {"height_A": -0.94, "neighbours_A": {"Ti": [2.51, 2.64, 3.0], "Ru": [2.53, 2.54, 2.6, 2.9, 3.01, 3.06]}, "next_atom_beyond_those_A": 3.3, "Voronoi_volume_A3": 17.1, "Bader_charge_e": -0.62}, "top_over_the_lowest_form_eV": {"r²SCAN": 2.31}}, {"hop": 3, "between_forms": ["F", "E"], "atoms_that_move_A": [["Ru", 2.59]], "Ru_at_the_top": {"height_A": -0.88, "neighbours_A": {"Ti": [2.46, 2.6], "Ru": [2.5, 2.57], "Pt": [2.68]}, "next_atom_beyond_those_A": 3.01, "Voronoi_volume_A3": 17.8, "Bader_charge_e": -0.63}, "top_over_its_two_ends_eV": {"r²SCAN": [1.45, 1.71]}, "top_over_the_lowest_form_eV": {"r²SCAN": 2.43}}], "lowest_route_along_[2-1-10]": {"hops_in_a_repeat": 18, "repeat_A": {"[2-1-10]": 5.41, "[01-10]": 9.37}, "highest_hop": 3, "migration_barrier_eV": {"r²SCAN": 2.43, "PBEsol": 2.51, "RPBE": 2.25}}, "lowest_route_along_[01-10]": {"hops_in_a_repeat": 18, "repeat_A": {"[2-1-10]": 5.41, "[01-10]": 9.37}, "highest_hop": 3, "migration_barrier_eV": {"r²SCAN": 2.43, "PBEsol": 2.51, "RPBE": 2.25}}}, {"defect": "Pt as an interstitial, or on a site beside an interstitial Ru atom", "not_calculated": "The learned potential put this defect's forms, and any routes that it found, over 1 eV above another's."}], "result": {"in the perfect crystal": {"carried_in_r²SCAN_by": "Pt in place of Ru, with one Ru vacancy", "activation_energy_eV": {"r²SCAN": 5.03, "PBEsol": 5.34, "RPBE": 4.68}}, "along [2-1-10]": {"carried_in_r²SCAN_by": "Pt in place of Ru, with one Ru vacancy", "activation_energy_eV": {"r²SCAN": 4.03, "PBEsol": 4.24, "RPBE": 3.74}}, "along [01-10]": {"carried_in_r²SCAN_by": "Pt in place of Ru, with one Ru vacancy", "activation_energy_eV": {"r²SCAN": 4.03, "PBEsol": 4.24, "RPBE": 3.74}}, "segregation_energy_eV_negative_if_bound": {"r²SCAN": -0.69, "PBEsol": -0.66, "RPBE": -0.63}, "easiest_top_over_the_lowest_state_in_the_perfect_crystal_eV": {"r²SCAN": 3.34, "PBEsol": 3.58, "RPBE": 3.11}, "easiest_direction_less_the_perfect_crystal_eV": {"r²SCAN": -1.0, "PBEsol": -1.1, "RPBE": -0.95}, "agreement": "The methods agree on the sign. In r²SCAN, PBEsol and RPBE the activation energy is lower along the interface. They span 0.15 eV, or 14% of the largest.", "with_the_segregation_energy_counted": {"about": "That difference plus the segregation energy is the change in the activation energy of the flux of Pt, while it's dilute and in equilibrium with the perfect crystal. A strongly bound one soon fills its sites, and then gains less.", "easiest_direction_less_the_perfect_crystal_eV": {"r²SCAN": -1.69, "PBEsol": -1.76, "RPBE": -1.57}, "agreement": "The methods agree on the sign. In r²SCAN, PBEsol and RPBE that flux has a lower activation energy along the interface. They span 0.19 eV, or 11% of the largest."}, "log10_rates": {"about": "The common logarithm of (kT/h) exp(−E/kT), per second, with that activation energy as E. The prefactor is assumed, and entropies and correlation are left out, so it may be off by a few powers of ten.", "at_100_C": {"easiest direction": {"r²SCAN": -41.5, "PBEsol": -44.4, "RPBE": -37.6, "spread": 6.8}, "perfect crystal": {"r²SCAN": -55.0, "PBEsol": -59.2, "RPBE": -50.3, "spread": 8.9}}, "at_400_C": {"easiest direction": {"r²SCAN": -17.0, "PBEsol": -18.6, "RPBE": -14.9, "spread": 3.7}, "perfect crystal": {"r²SCAN": -24.5, "PBEsol": -26.8, "RPBE": -21.9, "spread": 4.9}}}}, "structures": {"of": "Pt in place of Ru, with one Ru vacancy, at the interface, relaxed in r²SCAN", "cell_A": [[10.8172, 0.0, 0.0], [-5.4086, 9.368, 0.0], [5.4086, -3.1227, 22.3658]], "interface_at_z_A": 11.18, "symbols": "N N N N N N N N N N N N N Ti Ti Ti Ti Ti Ti Ti Ti Ti Ti Ti Ti Ti Ru Ru Ru Ru Ru Ru Ru Ru Ru Ru Ru Ru Ru Ru Ru Ru Ti Ti Ti Ti Ti Ti Ti Ti Ti Ti Ti Ti Ti N N N N N N N N N N N N N Ti Ti Ti Ti Ti Ti Ti Ti Ti Ti Ti Ti Ti N N N N N N N N N N N N N Ti Ti Ti Ti Ti Ti Ti Ti Ti Ti Ti Ti Ti Ru Ru Ru Ru Ru Ru Ru Ru Ru Ru Ru Ru Ru Ru Ru Ru Ru Ru Ru Ru Ru Ru Ru Ru Ru Ru Ru Ru Ru Ru Ru Ru Ru Ru Ru Ru Ru Ru Ru Ru Ru Ru Ru Ru Ru Ru Ru Ru Ru Ru Ru Ru Ru Ru Ru Ru Ru Ru Ru Ru Ru Ru Ru Ru Ru Ru Ru Ru Ru Ru Ru Ru Ru Ru Ru Ru Ru Ru Pt", "lowest_form_A": [[9.99, 3.34, 18.35], [12.06, 1.21, 18.32], [2.09, 4.08, 18.36], [14.12, -0.96, 18.36], [4.12, 1.94, 18.35], [5.0, 4.84, 18.37], [0.02, 6.22, 18.4], [6.19, -0.24, 18.4], [7.04, 2.65, 18.37], [7.91, 5.51, 18.37], [8.33, -2.35, 18.4], [9.15, 0.51, 18.36], [11.24, -1.65, 18.35], [8.7, 2.21, 19.55], [10.82, 0.04, 19.5], [11.66, 2.86, 19.5], [12.87, -2.19, 19.55], [2.87, 0.72, 19.5], [3.78, 3.61, 19.55], [9.57, 5.0, 19.54], [4.91, -1.5, 19.53], [5.77, 1.47, 19.54], [6.65, 4.33, 19.54], [1.76, 5.74, 19.53], [7.88, -0.61, 19.53], [4.61, 6.52, 19.54], [1.18, 5.91, 21.86], [5.34, -1.08, 21.86], [3.97, 1.2, 21.75], [2.53, 3.52, 21.76], [3.86, 5.81, 21.76], [8.02, -1.2, 21.86], [6.76, 1.18, 21.76], [5.32, 3.51, 21.74], [6.6, 5.89, 21.74], [10.68, -1.15, 21.75], [9.41, 1.17, 21.76], [8.02, 3.59, 21.74], [9.32, 6.0, 21.76], [13.42, -1.06, 21.76], [12.06, 1.21, 21.77], [10.7, 3.58, 21.75], [7.52, 7.24, 12.27], [9.52, 5.08, 12.29], [5.01, -1.4, 12.34], [0.73, 2.97, 12.31], [1.65, 5.82, 12.32], [7.9, -0.75, 12.35], [2.96, 0.84, 12.28], [3.73, 3.67, 12.3], [4.6, 6.48, 12.27], [10.84, -0.03, 12.09], [5.82, 1.5, 12.28], [6.64, 4.36, 12.3], [8.67, 2.18, 12.3], [-1.65, 6.76, 13.49], [0.39, 4.62, 13.49], [1.24, 7.47, 13.52], [2.46, 2.47, 13.44], [3.32, 5.34, 13.48], [9.59, -1.17, 13.42], [4.57, 0.28, 13.48], [5.38, 3.17, 13.46], [6.26, 6.04, 13.45], [12.48, -0.43, 13.39], [7.46, 0.96, 13.48], [8.3, 3.86, 13.47], [10.37, 1.68, 13.39], [7.91, 5.55, 14.67], [9.96, 3.39, 14.67], [-0.0, 6.27, 14.68], [12.04, 1.23, 14.61], [2.07, 4.12, 14.67], [2.91, 7.0, 14.68], [3.31, -0.93, 14.66], [4.14, 1.95, 14.67], [4.98, 4.85, 14.68], [11.23, -1.64, 14.62], [6.22, -0.22, 14.68], [7.04, 2.66, 14.68], [9.16, 0.51, 14.63], [9.56, 5.06, 15.92], [11.64, 2.9, 15.89], [1.66, 5.79, 15.93], [2.89, 0.74, 15.89], [3.73, 3.64, 15.91], [4.58, 6.52, 15.91], [4.98, -1.42, 15.93], [5.8, 1.46, 15.92], [6.65, 4.35, 15.92], [12.89, -2.14, 15.9], [7.9, -0.7, 15.93], [8.72, 2.17, 15.9], [10.81, 0.02, 15.88], [8.31, 3.84, 17.15], [10.39, 1.68, 17.14], [0.41, 4.57, 17.17], [12.48, -0.46, 17.14], [2.48, 2.42, 17.15], [3.33, 5.31, 17.16], [9.15, 6.73, 17.16], [4.56, 0.25, 17.17], [5.38, 3.14, 17.16], [6.25, 6.03, 17.15], [6.65, -1.91, 17.2], [7.47, 0.98, 17.16], [9.56, -1.18, 17.16], [10.68, 0.43, 1.6], [9.36, 2.77, 1.55], [8.01, 5.09, 1.53], [6.64, 7.44, 1.55], [2.59, 0.39, 1.59], [1.27, 2.76, 1.59], [-0.08, 5.09, 1.54], [-1.46, 7.41, 1.54], [5.28, 0.39, 1.54], [3.95, 2.75, 1.55], [2.62, 5.12, 1.54], [1.24, 7.44, 1.51], [7.98, 0.42, 1.54], [6.64, 2.75, 1.53], [5.3, 5.11, 1.53], [3.94, 7.47, 1.54], [9.34, -0.38, 3.66], [8.0, 1.97, 3.66], [6.65, 4.3, 3.65], [5.29, 6.65, 3.67], [1.24, -0.39, 3.68], [-0.11, 1.98, 3.68], [-1.45, 4.31, 3.65], [-2.81, 6.64, 3.65], [3.96, -0.4, 3.66], [2.61, 1.96, 3.69], [1.26, 4.32, 3.66], [-0.1, 6.64, 3.65], [6.65, -0.38, 3.65], [5.31, 1.95, 3.66], [3.96, 4.31, 3.66], [2.59, 6.65, 3.66], [8.01, 0.4, 5.83], [6.66, 2.74, 5.82], [5.3, 5.07, 5.83], [3.94, 7.42, 5.83], [10.7, 0.39, 5.8], [9.36, 2.74, 5.82], [8.0, 5.07, 5.83], [6.64, 7.41, 5.82], [2.6, 0.38, 5.8], [1.25, 2.73, 5.82], [-0.1, 5.08, 5.83], [-1.46, 7.4, 5.83], [5.31, 0.39, 5.83], [3.97, 2.72, 5.83], [2.61, 5.07, 5.83], [1.24, 7.42, 5.83], [9.4, -0.38, 7.93], [8.04, 1.97, 7.94], [6.65, 4.28, 7.96], [5.28, 6.61, 7.95], [12.01, -0.4, 7.89], [10.71, 1.91, 7.94], [9.35, 4.31, 7.94], [7.98, 6.63, 7.93], [3.96, -0.42, 7.92], [2.62, 1.91, 7.91], [1.25, 4.27, 7.92], [-0.11, 6.63, 7.94], [6.67, -0.4, 7.94], [5.33, 1.93, 7.94], [3.96, 4.25, 7.94], [2.59, 6.6, 7.94], [6.7, 2.74, 10.1], [5.27, 5.01, 10.09], [3.88, 7.38, 10.08], [9.46, 2.81, 10.09], [7.98, 5.11, 10.1], [6.52, 7.46, 10.06], [2.56, 0.29, 9.97], [1.29, 2.65, 10.01], [-0.04, 5.09, 10.06], [-1.47, 7.38, 10.08], [5.27, 0.3, 10.08], [3.99, 2.62, 10.08], [2.59, 4.99, 10.08], [1.23, 7.4, 10.06], [8.11, 0.42, 10.15]], "top_of_the_easiest_route_A": [[9.99, 3.34, 18.35], [12.06, 1.21, 18.32], [2.09, 4.08, 18.36], [14.12, -0.96, 18.36], [4.12, 1.94, 18.35], [5.0, 4.84, 18.37], [0.02, 6.22, 18.4], [6.19, -0.24, 18.4], [7.04, 2.65, 18.37], [7.91, 5.51, 18.37], [8.33, -2.35, 18.4], [9.15, 0.51, 18.36], [11.24, -1.65, 18.35], [8.7, 2.21, 19.55], [10.82, 0.04, 19.5], [11.66, 2.86, 19.5], [12.87, -2.19, 19.55], [2.87, 0.72, 19.5], [3.78, 3.61, 19.55], [9.57, 5.0, 19.54], [4.91, -1.5, 19.53], [5.77, 1.47, 19.54], [6.65, 4.33, 19.54], [1.76, 5.74, 19.53], [7.88, -0.61, 19.53], [4.61, 6.52, 19.54], [1.18, 5.91, 21.86], [5.34, -1.08, 21.86], [3.97, 1.2, 21.75], [2.53, 3.52, 21.76], [3.86, 5.81, 21.76], [8.02, -1.2, 21.86], [6.76, 1.18, 21.76], [5.32, 3.51, 21.74], [6.6, 5.89, 21.74], [10.68, -1.15, 21.75], [9.41, 1.17, 21.76], [8.02, 3.59, 21.74], [9.32, 6.0, 21.76], [13.42, -1.06, 21.76], [12.06, 1.21, 21.77], [10.7, 3.58, 21.75], [7.53, 7.19, 12.29], [9.53, 5.06, 12.28], [5.02, -1.43, 12.33], [0.76, 2.92, 12.33], [1.65, 5.82, 12.33], [7.91, -0.68, 12.17], [3.0, 0.79, 12.31], [3.74, 3.66, 12.29], [4.6, 6.47, 12.29], [10.87, -0.09, 12.29], [5.82, 1.49, 12.32], [6.65, 4.33, 12.22], [8.7, 2.12, 12.36], [-1.64, 6.72, 13.48], [0.4, 4.59, 13.47], [1.27, 7.48, 13.47], [2.48, 2.44, 13.44], [3.32, 5.33, 13.48], [9.57, -1.2, 13.45], [4.6, 0.24, 13.5], [5.4, 3.16, 13.46], [6.28, 5.99, 13.44], [12.54, -0.48, 13.45], [7.47, 0.95, 13.51], [8.3, 3.82, 13.45], [10.41, 1.64, 13.45], [7.92, 5.51, 14.66], [9.99, 3.37, 14.68], [0.01, 6.24, 14.67], [12.07, 1.2, 14.64], [2.08, 4.1, 14.67], [2.92, 7.0, 14.66], [3.34, -0.96, 14.67], [4.15, 1.94, 14.67], [5.0, 4.83, 14.66], [11.26, -1.68, 14.67], [6.25, -0.24, 14.67], [7.05, 2.65, 14.68], [9.16, 0.47, 14.66], [9.57, 5.04, 15.92], [11.65, 2.89, 15.9], [1.67, 5.78, 15.93], [2.92, 0.73, 15.9], [3.74, 3.63, 15.91], [4.58, 6.5, 15.91], [5.0, -1.44, 15.93], [5.81, 1.45, 15.92], [6.65, 4.33, 15.91], [12.91, -2.16, 15.91], [7.9, -0.71, 15.93], [8.73, 2.16, 15.91], [10.82, 0.0, 15.9], [8.32, 3.83, 17.16], [10.39, 1.68, 17.15], [0.42, 4.57, 17.17], [12.49, -0.47, 17.15], [2.48, 2.42, 17.15], [3.33, 5.3, 17.16], [9.15, 6.72, 17.16], [4.57, 0.25, 17.17], [5.39, 3.14, 17.16], [6.25, 6.02, 17.15], [6.65, -1.92, 17.19], [7.47, 0.97, 17.16], [9.57, -1.19, 17.16], [10.67, 0.44, 1.58], [9.35, 2.78, 1.55], [8.0, 5.1, 1.52], [6.63, 7.45, 1.55], [2.58, 0.4, 1.59], [1.26, 2.78, 1.59], [-0.09, 5.11, 1.54], [-1.47, 7.43, 1.53], [5.27, 0.4, 1.53], [3.94, 2.76, 1.55], [2.6, 5.13, 1.54], [1.23, 7.45, 1.51], [7.97, 0.44, 1.54], [6.63, 2.76, 1.53], [5.29, 5.12, 1.52], [3.93, 7.48, 1.54], [9.32, -0.35, 3.65], [7.98, 2.0, 3.65], [6.63, 4.33, 3.64], [5.27, 6.67, 3.65], [1.21, -0.36, 3.67], [-0.12, 2.0, 3.68], [-1.47, 4.34, 3.65], [-2.83, 6.66, 3.65], [3.93, -0.37, 3.66], [2.59, 1.98, 3.68], [1.24, 4.34, 3.67], [-0.12, 6.67, 3.65], [6.62, -0.36, 3.66], [5.29, 1.97, 3.66], [3.94, 4.33, 3.66], [2.58, 6.68, 3.66], [7.97, 0.44, 5.82], [6.64, 2.76, 5.83], [5.28, 5.1, 5.83], [3.91, 7.45, 5.81], [10.66, 0.43, 5.8], [9.34, 2.8, 5.78], [7.97, 5.11, 5.82], [6.61, 7.44, 5.82], [2.56, 0.41, 5.8], [1.23, 2.77, 5.8], [-0.14, 5.12, 5.82], [-1.5, 7.44, 5.82], [5.27, 0.42, 5.83], [3.95, 2.76, 5.82], [2.58, 5.11, 5.83], [1.22, 7.46, 5.83], [9.27, -0.36, 7.9], [8.02, 2.01, 7.89], [6.62, 4.29, 7.96], [5.25, 6.66, 7.92], [11.98, -0.36, 7.89], [10.68, 2.01, 7.89], [9.32, 4.37, 7.92], [7.93, 6.67, 7.92], [3.87, -0.38, 7.93], [2.59, 1.96, 7.88], [1.22, 4.32, 7.92], [-0.16, 6.69, 7.92], [6.64, -0.32, 7.97], [5.34, 1.96, 7.95], [3.94, 4.3, 7.94], [2.56, 6.65, 7.94], [7.23, 1.57, 10.3], [5.23, 5.12, 10.09], [3.85, 7.42, 10.08], [10.46, 0.47, 10.01], [7.93, 5.14, 10.09], [6.49, 7.48, 10.06], [2.44, 0.37, 9.99], [1.35, 2.74, 9.99], [-0.03, 5.26, 10.08], [-1.58, 7.4, 10.07], [5.12, 0.25, 10.11], [3.99, 2.65, 10.07], [2.58, 5.04, 10.07], [1.23, 7.48, 10.05], [9.52, 2.95, 10.18]]}, "run_times": ["search for forms and paths on the learned potential PET-MAD, 20 runs (95 to 187 atoms): 2 to 2,461 s each on 8 vCPUs (AMD EPYC, Intel Xeon).", "search for forms and paths on the learned potential PET-MAD, 2 runs (186 to 188 atoms): 2,427 to 11,127 s each on 16 vCPUs (AMD EPYC, Intel Xeon).", "force constants on the learned potential PET-MAD, from which DFT's optimiser starts, 16 runs (186 to 187 atoms): 62 to 258 s each on 8 vCPUs (AMD EPYC, Intel Xeon).", "r²SCAN relaxations of forms, paths and saddles in the DFT code, 20 runs (186 to 187 atoms): 18 to 129 s each on one H100.", "r²SCAN single point, with a search for lower electronic states, in the DFT code, 19 runs (95 to 187 atoms): 33 to 163 s each on one H100.", "PBEsol stresses of the perfect crystal, for its lattice, in the DFT code (2 atoms): 13 s on 16 vCPUs (AMD EPYC).", "PBEsol single point, with a search for lower electronic states, in the DFT code, 5 runs (186 to 187 atoms): 41 to 70 s each on one H100.", "RPBE stresses of the perfect crystal, for its lattice, in the DFT code (2 atoms): 13 s on 16 vCPUs (AMD EPYC).", "RPBE single point, with a search for lower electronic states, in the DFT code, 5 runs (186 to 187 atoms): 43 to 74 s each on one H100.", "PBEsol single point, with a search for lower electronic states, in the DFT code (187 atoms): 71 s on one H200.", "RPBE single point, with a search for lower electronic states, in the DFT code (187 atoms): 74 s on one H200.", "r²SCAN relaxations of forms, paths and saddles in the DFT code, 7 runs (95 to 96 atoms): 265 to 959 s each on 8 vCPUs (AMD EPYC 9755).", "PBEsol single point, with a search for lower electronic states, in the DFT code, 4 runs (95 to 96 atoms): 355 to 688 s each on 8 vCPUs (AMD EPYC, AMD EPYC 9755).", "RPBE single point, with a search for lower electronic states, in the DFT code, 4 runs (95 to 96 atoms): 338 to 837 s each on 8 vCPUs (AMD EPYC, AMD EPYC 9755)."]}